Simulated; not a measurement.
{"material": "I4/mmm Ba₂SnO₄(001) on P6₃mc CdSe(10-10)", "family": "junctions of semiconductors and insulators", "design": {"substrate": "CdSe", "film": "Ba2SnO4", "fit": 1}, "method": "One abrupt interface between two stoichiometric slabs in vacuum, at 0 K, with the film strained to the substrate. Indices are on the axes of each space group's standard setting. Each crystal was relaxed beforehand in r²SCAN+rVV10 in VASP. The learned potential PET-MAD ranked its faces and endings, and with D3 chose the arrangement, and but for magnetic metals and some other magnets set the film's thinning and inner displacements and each slab's far face, which DFT holds as they are. r²SCAN+rVV10 in our DFT code (PAW, 480 eV, dipole correction) relaxed up to 6 Å on each side of the interface, and the same atoms of each slab alone, for up to three pairs of endings. The values are those of the pair with the highest work of separation less the cost of its two cuts, which is the potential's less what the bare slabs gain in DFT. Band edges are those of the unstrained bulk crystals in HSE06, plus any spin–orbit shift from r²SCAN in VASP, lined up by the atoms' potentials in each slab's middle, and followed to the interface along any field there.", "check_against_measurements": {"summary": "The valence offsets were compared with published measurements on 103 pairs, whatever face was measured, and the conduction offsets on 40, many of them derived from measured gaps. They were 0.91 and 0.93 eV off (root mean square). Half of the valence offsets were within 0.38 eV, but 19 missed by over 1 eV, and the worst by 3.9 eV. Sorted afterwards, those with a face that is said to be made neutral by a partly filled plane, or with a warning of a field, did no better than predicting no change, and those with a gap of over 6 eV were about 1.2 eV off. The work and the dipole are unchecked. About a fifth of the library was added after this comparison: most of its magnets, ordered alloys and semimetals, every crystal of over 24 atoms, and those with Pr, Nd or a noble gas.", "properties": {"valence offset": {"bar": "missed, with a mean error in a change of 0.92 eV, against a bar of 0.35 and 1.76 for predicting no change", "least_change_taken_as_resolved": "0.95 eV"}, "conduction offset": {"bar": "missed, with a mean error in a change of 0.70 eV, against a bar of 0.35 and 1.42 for predicting no change", "least_change_taken_as_resolved": "0.95 eV"}}}, "known_limit": "Our DFT code often warns that a k-mesh, which is shifted off Γ, lacks the crystal's symmetry. For 107 bulk crystals with that warning, the HSE06 gaps were within 0.1 eV of VASP's. Its effect on the slabs is untested.", "warnings": ["Nothing tests how far the two crystals would react in time, or whether this interface could be grown. Other faces, endings or oxygen contents can give very different values."], "substrate": {"formula": "CdSe", "space_group": "P6_3mc", "lattice_lengths_A": [4.328, 4.328, 7.049], "face": "(10-10)", "cells_in_the_ending": 1, "outer_planes_before_relaxing": "CdSe, CdSe at 1.2 Å", "on_the_relaxed_bare_face": "each element's outermost atom lies at a depth of 0.0 Å for Se and 0.8 Å for Cd", "hse06_gap_eV": 1.46, "r2scan_rvv10_gap_without_spin_orbit_coupling_eV": 1.08, "spin_orbit_coupling_included": true, "bare_ionisation_energy_eV": 6.23, "bare_electron_affinity_eV": 4.77}, "film": {"formula": "Ba2SnO4", "space_group": "I4/mmm", "lattice_lengths_A": [4.144, 4.144, 13.277], "face": "(001)", "cells_in_the_ending": 1, "outer_planes_before_relaxing": "BaO, SnO₂ at 2.1 Å", "on_the_relaxed_bare_face": "each element's outermost atom lies at a depth of 0.0 Å for O, 0.2 Å for Ba and 2.0 Å for Sn", "note": "The lattice lengths are the unstrained crystal's, and the bare levels the strained film's.", "hse06_gap_eV": 4.42, "r2scan_rvv10_gap_without_spin_orbit_coupling_eV": 3.47, "spin_orbit_coupling_included": true, "bare_ionisation_energy_eV": 5.03, "bare_electron_affinity_eV": 0.61}, "fit": "5 cells of Ba₂SnO₄(001) on 3 of CdSe(10-10), with [010] along [1-210], in 91.5 Å² and 177 atoms; the film is strained by +4.5% and +2.1% in the plane and −1.9% along its normal", "values": {"valence_offset_eV": -1.23, "conduction_offset_eV": 1.73, "work_of_separation_J_per_m2": 0.62, "shortest_distance_across_A": 2.19, "interface_dipole_eV": -2.43, "alignment": "straddling (type I), with the lower conduction edge in CdSe and the higher valence edge in CdSe"}, "standard_errors": {}, "definitions": {"valence_offset_eV": "The film's valence edge less the substrate's.", "conduction_offset_eV": "The film's conduction edge less the substrate's.", "work_of_separation_J_per_m2": "The energy to part the interface into two relaxed slabs, with the film still strained.", "shortest_distance_across_A": "The shortest distance between an atom of the substrate and one of the film.", "interface_dipole_eV": "How far joining raises the film's levels against the substrate's, from where a common vacuum level puts them."}, "search": ["the learned potential PET-MAD, with D3's dispersion, relaxed 32 placings, and has a work of separation of 0.65 J/m² for this one", "CdSe ends, before relaxing and in one cell of its face, in CdSe, CdSe at 1.2 Å", "Ba₂SnO₄ ends, before relaxing and in one cell of its face, in BaO, SnO₂ at 2.1 Å"], "other_endings": [], "bonding": "shortest distance across 2.19 Å (O–Cd, the film's atom first); contacts within 1.17 times their covalent radii and 0.7 Å of both atoms' shortest: O–Cd 3.3 per nm² at 2.19–2.25 Å, Ba–Se 8.7 per nm² at 3.43–3.66 Å, Ba–Cd 3.3 per nm² at 3.99–4.10 Å", "structure": {"cell_A": [[4.328, 0.0, 0.0], [0.0, 21.146, 0.0], [0.0, 0.0, 53.76]], "symbols": "Cd Se Cd Se Cd Se Cd Se Cd Se Cd Se Cd Se Cd Se Cd Se Cd Se Cd Se Cd Se Cd Se Cd Se Cd Se Cd Se Cd Se Cd Se Cd Se Cd Se Cd Se Cd Se Cd Se Cd Se Cd Se Cd Se Cd Se Cd Se Cd Se Cd Se Cd Se Cd Se Cd Se Cd Se Cd Se Cd Se O Ba Sn O O Ba O O Ba Sn O O Ba O O Ba Sn O O Ba O O Ba Sn O O Ba O O Ba Sn O O Ba O O Ba Sn O O Ba O O Ba Sn O O Ba O O Ba Sn O O Ba O O Ba Sn O O Ba O O Ba Sn O O Ba O O Ba Sn O O Ba O O Ba Sn O O Ba O O Ba Sn O O Ba O O Ba Sn O O Ba O O Ba Sn O O Ba O", "substrate_atoms": 72, "positions_from_the_learned_potential_A": [[2.17, 6.54, 7.95], [2.16, 4.15, 7.11], [0.0, 3.52, 8.46], [0.0, 0.8, 8.58], [0.0, 7.0, 11.1], [4.33, 4.35, 11.01], [2.16, 3.52, 12.29], [2.16, 0.87, 12.29], [2.16, 7.05, 14.79], [2.16, 4.39, 14.79], [0.0, 3.52, 16.04], [0.0, 0.87, 16.04], [4.33, 7.05, 18.54], [4.33, 4.39, 18.54], [2.16, 3.52, 19.79], [2.16, 0.87, 19.79], [2.16, 7.05, 22.29], [2.16, 4.39, 22.29], [0.0, 3.71, 23.68], [4.33, 1.09, 23.26], [0.01, 6.98, 25.93], [0.01, 4.24, 26.32], [2.17, 2.9, 27.34], [2.17, 0.37, 26.96], [2.17, 13.58, 7.95], [2.16, 11.2, 7.11], [0.0, 10.57, 8.46], [0.0, 7.85, 8.58], [0.0, 14.05, 11.1], [4.33, 11.4, 11.01], [2.16, 10.57, 12.29], [2.16, 7.92, 12.29], [2.16, 14.1, 14.79], [2.16, 11.44, 14.79], [0.0, 10.57, 16.04], [0.0, 7.92, 16.04], [4.33, 14.1, 18.54], [4.33, 11.44, 18.54], [2.16, 10.57, 19.79], [2.16, 7.92, 19.79], [2.16, 14.1, 22.29], [2.16, 11.44, 22.29], [0.0, 10.68, 23.67], [4.33, 7.97, 23.49], [0.0, 14.44, 26.04], [0.01, 11.69, 26.21], [2.17, 10.55, 27.32], [2.17, 7.94, 27.06], [2.17, 20.63, 7.95], [2.16, 18.25, 7.11], [0.0, 17.62, 8.46], [0.0, 14.9, 8.58], [0.0, 21.1, 11.1], [4.33, 18.45, 11.01], [2.16, 17.62, 12.29], [2.16, 14.97, 12.29], [2.16, 21.14, 14.79], [2.16, 18.49, 14.79], [0.0, 17.62, 16.04], [0.0, 14.97, 16.04], [4.33, 21.14, 18.54], [4.33, 18.49, 18.54], [2.16, 17.62, 19.79], [2.16, 14.97, 19.79], [2.16, 21.14, 22.29], [2.16, 18.49, 22.29], [4.33, 17.54, 23.47], [4.33, 14.93, 23.45], [0.01, 21.09, 25.53], [0.0, 18.51, 25.93], [2.17, 18.23, 27.35], [2.17, 15.5, 27.02], [2.17, 2.03, 46.65], [0.01, 21.06, 46.51], [2.17, 2.03, 44.64], [0.01, 2.03, 44.64], [2.17, 21.07, 44.63], [0.01, 21.06, 42.75], [2.17, 2.04, 42.6], [0.01, 21.06, 40.18], [2.18, 2.03, 40.02], [0.01, 21.06, 38.14], [2.18, 21.06, 38.14], [0.01, 2.03, 38.14], [2.18, 18.95, 36.25], [0.01, 21.06, 36.1], [2.17, 1.84, 33.6], [0.01, 21.06, 33.45], [2.17, 2.06, 31.56], [0.01, 2.02, 31.52], [2.17, 21.08, 31.27], [0.0, 21.01, 29.58], [2.17, 18.75, 29.45], [2.17, 18.95, 46.65], [0.01, 16.83, 46.51], [2.17, 18.95, 44.64], [0.01, 18.95, 44.64], [2.17, 16.84, 44.63], [0.01, 16.83, 42.75], [2.17, 18.95, 42.6], [0.01, 16.83, 40.18], [2.18, 18.95, 40.02], [0.01, 16.83, 38.14], [2.18, 16.83, 38.14], [0.01, 18.95, 38.14], [2.18, 14.72, 36.25], [0.01, 16.83, 36.1], [2.17, 19.09, 33.56], [0.01, 16.88, 33.51], [2.17, 18.93, 31.51], [0.01, 18.96, 31.47], [2.17, 16.85, 31.69], [0.01, 16.54, 29.71], [2.17, 14.62, 29.82], [2.17, 14.72, 46.65], [0.01, 12.6, 46.51], [2.17, 14.72, 44.64], [0.01, 14.72, 44.64], [2.17, 12.61, 44.63], [0.01, 12.6, 42.75], [2.17, 14.72, 42.6], [0.01, 12.6, 40.18], [2.18, 14.72, 40.02], [0.01, 12.6, 38.14], [2.18, 12.6, 38.14], [0.01, 14.72, 38.14], [2.18, 10.49, 36.25], [0.01, 12.6, 36.1], [2.17, 14.76, 33.77], [0.0, 12.54, 33.54], [2.17, 14.69, 31.78], [0.01, 14.71, 31.77], [2.17, 12.56, 31.79], [0.01, 12.69, 29.74], [2.17, 10.74, 29.52], [2.17, 10.49, 46.65], [0.01, 8.37, 46.51], [2.17, 10.49, 44.64], [0.01, 10.49, 44.64], [2.17, 8.38, 44.63], [0.01, 8.37, 42.75], [2.17, 10.5, 42.6], [0.01, 8.38, 40.18], [2.18, 10.49, 40.02], [0.01, 8.38, 38.14], [2.18, 8.37, 38.14], [0.01, 10.49, 38.14], [2.18, 6.26, 36.25], [0.01, 8.38, 36.1], [2.17, 10.4, 33.65], [0.01, 8.43, 33.53], [2.17, 10.5, 31.59], [0.01, 10.49, 31.54], [2.17, 8.41, 31.49], [0.01, 8.22, 29.72], [2.17, 6.11, 29.77], [2.17, 6.26, 46.65], [0.01, 4.15, 46.51], [2.17, 6.26, 44.64], [0.01, 6.26, 44.64], [2.17, 4.15, 44.63], [0.01, 4.14, 42.75], [2.17, 6.27, 42.6], [0.01, 4.15, 40.18], [2.18, 6.26, 40.02], [0.01, 4.15, 38.14], [2.18, 4.15, 38.14], [0.01, 6.26, 38.14], [2.18, 2.03, 36.25], [0.01, 4.15, 36.1], [2.17, 6.41, 33.74], [0.01, 4.11, 33.55], [2.17, 6.28, 31.74], [0.01, 6.29, 31.75], [2.17, 4.14, 31.91], [0.01, 4.33, 29.83], [2.17, 2.5, 29.54]], "relaxed_positions_A": [[2.17, 6.54, 7.95], [2.16, 4.15, 7.11], [0.0, 3.52, 8.46], [0.0, 0.8, 8.58], [0.0, 7.0, 11.1], [4.33, 4.35, 11.01], [2.16, 3.52, 12.29], [2.16, 0.87, 12.29], [2.16, 7.05, 14.79], [2.16, 4.39, 14.79], [0.0, 3.52, 16.04], [0.0, 0.87, 16.04], [4.33, 7.05, 18.54], [4.33, 4.39, 18.54], [2.16, 3.52, 19.79], [2.16, 0.87, 19.79], [2.16, 7.05, 22.29], [2.16, 4.39, 22.29], [0.0, 3.71, 23.67], [4.33, 1.09, 23.25], [0.0, 6.99, 25.93], [0.01, 4.25, 26.32], [2.17, 2.93, 27.33], [2.17, 0.39, 26.97], [2.17, 13.58, 7.95], [2.16, 11.2, 7.11], [0.0, 10.57, 8.46], [0.0, 7.85, 8.58], [0.0, 14.05, 11.1], [4.33, 11.4, 11.01], [2.16, 10.57, 12.29], [2.16, 7.92, 12.29], [2.16, 14.1, 14.79], [2.16, 11.44, 14.79], [0.0, 10.57, 16.04], [0.0, 7.92, 16.04], [4.33, 14.1, 18.54], [4.33, 11.44, 18.54], [2.16, 10.57, 19.79], [2.16, 7.92, 19.79], [2.16, 14.1, 22.29], [2.16, 11.44, 22.29], [0.0, 10.67, 23.67], [4.33, 7.97, 23.49], [0.0, 14.43, 26.03], [0.01, 11.68, 26.21], [2.17, 10.55, 27.32], [2.17, 7.94, 27.07], [2.17, 20.63, 7.95], [2.16, 18.25, 7.11], [0.0, 17.62, 8.46], [0.0, 14.9, 8.58], [0.0, 21.1, 11.1], [4.33, 18.45, 11.01], [2.16, 17.62, 12.29], [2.16, 14.97, 12.29], [2.16, 21.14, 14.79], [2.16, 18.49, 14.79], [0.0, 17.62, 16.04], [0.0, 14.97, 16.04], [4.33, 21.14, 18.54], [4.33, 18.49, 18.54], [2.16, 17.62, 19.79], [2.16, 14.97, 19.79], [2.16, 21.14, 22.29], [2.16, 18.49, 22.29], [4.33, 17.53, 23.47], [4.33, 14.93, 23.44], [0.0, 21.11, 25.54], [0.0, 18.53, 25.92], [2.17, 18.22, 27.33], [2.17, 15.5, 26.99], [2.17, 2.03, 46.65], [0.01, 21.06, 46.51], [2.17, 2.03, 44.63], [0.01, 2.03, 44.64], [2.17, 21.06, 44.63], [0.0, 21.06, 42.75], [2.17, 2.04, 42.6], [0.01, 21.06, 40.18], [2.17, 2.03, 40.02], [0.01, 21.06, 38.14], [2.17, 21.06, 38.14], [0.01, 2.03, 38.14], [2.17, 18.95, 36.25], [0.01, 21.06, 36.1], [2.17, 1.84, 33.6], [0.01, 21.06, 33.44], [2.17, 2.06, 31.56], [0.01, 2.02, 31.52], [2.17, 21.08, 31.28], [0.01, 21.01, 29.58], [2.17, 18.76, 29.45], [2.17, 18.95, 46.65], [0.01, 16.83, 46.51], [2.17, 18.95, 44.63], [0.01, 18.95, 44.64], [2.17, 16.83, 44.63], [0.0, 16.83, 42.75], [2.17, 18.95, 42.6], [0.01, 16.83, 40.18], [2.17, 18.95, 40.02], [0.01, 16.83, 38.14], [2.17, 16.83, 38.14], [0.01, 18.95, 38.14], [2.17, 14.72, 36.25], [0.01, 16.83, 36.1], [2.17, 19.08, 33.56], [0.01, 16.88, 33.5], [2.17, 18.92, 31.51], [0.01, 18.96, 31.47], [2.17, 16.85, 31.68], [0.01, 16.54, 29.71], [2.17, 14.61, 29.83], [2.17, 14.72, 46.65], [0.01, 12.6, 46.51], [2.17, 14.72, 44.63], [0.01, 14.72, 44.64], [2.17, 12.61, 44.63], [0.0, 12.6, 42.75], [2.17, 14.72, 42.6], [0.01, 12.6, 40.18], [2.17, 14.72, 40.02], [0.01, 12.6, 38.14], [2.17, 12.6, 38.14], [0.01, 14.72, 38.14], [2.17, 10.49, 36.25], [0.01, 12.6, 36.1], [2.17, 14.76, 33.77], [0.01, 12.54, 33.54], [2.17, 14.69, 31.78], [0.01, 14.71, 31.77], [2.17, 12.56, 31.79], [0.01, 12.68, 29.74], [2.17, 10.73, 29.53], [2.17, 10.49, 46.65], [0.01, 8.37, 46.51], [2.17, 10.49, 44.63], [0.01, 10.49, 44.64], [2.17, 8.38, 44.63], [0.0, 8.37, 42.75], [2.17, 10.49, 42.6], [0.01, 8.37, 40.18], [2.17, 10.49, 40.02], [0.01, 8.37, 38.14], [2.17, 8.37, 38.14], [0.01, 10.49, 38.14], [2.17, 6.26, 36.25], [0.01, 8.37, 36.1], [2.17, 10.4, 33.65], [0.01, 8.43, 33.52], [2.17, 10.49, 31.59], [0.01, 10.49, 31.54], [2.17, 8.41, 31.5], [0.01, 8.23, 29.72], [2.17, 6.11, 29.77], [2.17, 6.26, 46.65], [0.01, 4.14, 46.51], [2.17, 6.26, 44.63], [0.01, 6.26, 44.64], [2.17, 4.15, 44.63], [0.0, 4.14, 42.75], [2.17, 6.26, 42.6], [0.01, 4.14, 40.18], [2.17, 6.26, 40.02], [0.01, 4.14, 38.14], [2.17, 4.14, 38.14], [0.01, 6.26, 38.14], [2.17, 2.03, 36.25], [0.01, 4.14, 36.1], [2.17, 6.4, 33.74], [0.01, 4.1, 33.54], [2.17, 6.28, 31.74], [0.01, 6.29, 31.74], [2.17, 4.14, 31.9], [0.01, 4.32, 29.82], [2.17, 2.5, 29.54]], "largest_force_eV_per_A": 0.035}, "run_times": ["structure search with the learned potential PET-MAD and D3 (177 atoms): 310 s on 16 vCPUs (AMD EPYC).", "r²SCAN+rVV10 potentials and edges of a bulk crystal in our DFT code, 2 runs (4 to 7 atoms): 5 to 6 s each on 16 vCPUs (AMD EPYC).", "HSE06 band edges of a bulk crystal in our DFT code, 2 runs (4 to 7 atoms): 8 to 26 s each on 16 vCPUs (Intel Xeon).", "r²SCAN+rVV10 relaxation of a slab in our DFT code, 3 runs (72 to 177 atoms): 66 to 1,323 s each on 16 vCPUs (AMD EPYC, Intel Xeon).", "r²SCAN+rVV10 single point of a slab in our DFT code (177 atoms): 412 s on 60 vCPUs (AMD EPYC).", "r²SCAN+rVV10 single point of a slab in our DFT code, 2 runs (72 to 105 atoms): 95 to 96 s each on 16 vCPUs (AMD EPYC)."]}